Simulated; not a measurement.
{"material": "Pnma YF₃(010) on Fm-3m PbS(100)", "family": "junctions of semiconductors and insulators", "design": {"substrate": "PbS", "film": "YF3", "fit": 1}, "method": "One abrupt interface between two stoichiometric slabs in vacuum, at 0 K, with the film strained to the substrate. Indices are on the axes of each space group's standard setting. Each crystal was relaxed beforehand in r²SCAN+rVV10 in VASP. The learned potential PET-MAD ranked its faces and endings, and with D3 chose the arrangement, and but for magnetic metals and some other magnets set the film's thinning and inner displacements and each slab's far face, which DFT holds as they are. r²SCAN+rVV10 in our DFT code (PAW, 480 eV, dipole correction) relaxed up to 6 Å on each side of the interface, and the same atoms of each slab alone, for up to three pairs of endings. The values are those of the pair with the highest work of separation less the cost of its two cuts, which is the potential's less what the bare slabs gain in DFT. Band edges are those of the unstrained bulk crystals in HSE06, plus any spin–orbit shift, lined up by the atoms' potentials in each slab's middle, and followed to the interface along any field there. The spin–orbit shifts of PbS are HSE06's own, on that build. They're how far the whole zone's edges move, against the mean potential, when the coupling is turned on. The spin–orbit shifts of YF₃ are from r²SCAN in VASP.", "check_against_measurements": {"summary": "The valence offsets were compared with published measurements on 103 pairs, whatever face was measured, and the conduction offsets on 40, many of them derived from measured gaps. They were 0.91 and 0.93 eV off (root mean square). Half of the valence offsets were within 0.38 eV, but 19 missed by over 1 eV, and the worst by 3.9 eV. Sorted afterwards, those with a face that is said to be made neutral by a partly filled plane, or with a warning of a field, did no better than predicting no change, and those with a gap of over 6 eV were about 1.2 eV off. The work and the dipole are unchecked. About a fifth of the library was added after this comparison: most of its magnets, ordered alloys and semimetals, every crystal of over 24 atoms, and those with Pr, Nd or a noble gas.", "properties": {"valence offset": {"bar": "missed, with a mean error in a change of 0.92 eV, against a bar of 0.35 and 1.76 for predicting no change", "least_change_taken_as_resolved": "0.95 eV"}, "conduction offset": {"bar": "missed, with a mean error in a change of 0.70 eV, against a bar of 0.35 and 1.42 for predicting no change", "least_change_taken_as_resolved": "0.95 eV"}}}, "known_limit": "Our DFT code often warns that a k-mesh, which is shifted off Γ, lacks the crystal's symmetry. For 107 bulk crystals with that warning, the HSE06 gaps were within 0.1 eV of VASP's. Its effect on the slabs is untested.", "warnings": ["Nothing tests how far the two crystals would react in time, or whether this interface could be grown. Other faces, endings or oxygen contents can give very different values."], "caution": "Some of these results are doubtful; see the notes after them.", "substrate": {"formula": "PbS", "space_group": "Fm-3m", "lattice_lengths_A": [5.944, 5.944, 5.944], "face": "(100)", "cells_in_the_ending": 1, "outer_planes_before_relaxing": "PbS, PbS at 3.0 Å", "on_the_relaxed_bare_face": "each element's outermost atom lies at a depth of 0.0 Å for Pb and 0.0 Å for S", "hse06_gap_eV": 0.3, "r2scan_rvv10_gap_without_spin_orbit_coupling_eV": 0.59, "spin_orbit_coupling_included": true, "bare_ionisation_energy_eV": 4.4, "bare_electron_affinity_eV": 4.1}, "film": {"formula": "YF3", "space_group": "Pnma", "lattice_lengths_A": [6.37, 6.835, 4.34], "face": "(010)", "cells_in_the_ending": 1, "outer_planes_before_relaxing": "F₂, Y₂F₂ at 1.3 Å, F₂ at 2.6 Å", "on_the_relaxed_bare_face": "each element's outermost atom lies at a depth of 0.0 Å for F and 1.3 Å for Y", "note": "The lattice lengths are the unstrained crystal's, and the bare levels the strained film's.", "hse06_gap_eV": 10.31, "r2scan_rvv10_gap_without_spin_orbit_coupling_eV": 8.72, "spin_orbit_coupling_included": true, "bare_ionisation_energy_eV": 10.88, "bare_electron_affinity_eV": 0.57}, "fit": "2 cells of YF₃(010) on 3 of PbS(100), with [001] along [011], in 53.0 Å² and 144 atoms; the film is strained by −1.0% and −3.1% in the plane and +1.5% along its normal", "values": {"valence_offset_eV": -6.68, "conduction_offset_eV": 3.32, "work_of_separation_J_per_m2": 0.31, "shortest_distance_across_A": 2.83, "interface_dipole_eV": -0.2, "alignment": "straddling (type I), with the lower conduction edge in PbS and the higher valence edge in PbS"}, "standard_errors": {}, "definitions": {"valence_offset_eV": "The film's valence edge less the substrate's.", "conduction_offset_eV": "The film's conduction edge less the substrate's.", "work_of_separation_J_per_m2": "The energy to part the interface into two relaxed slabs, with the film still strained.", "shortest_distance_across_A": "The shortest distance between an atom of the substrate and one of the film.", "interface_dipole_eV": "How far joining raises the film's levels against the substrate's, from where a common vacuum level puts them."}, "search": ["the learned potential PET-MAD, with D3's dispersion, relaxed 32 placings, and has a work of separation of 0.40 J/m² for this one", "PbS ends, before relaxing and in one cell of its face, in PbS, PbS at 3.0 Å", "YF₃ ends, before relaxing and in one cell of its face, in F₂, Y₂F₂ at 1.3 Å, F₂ at 2.6 Å"], "other_endings": [], "bonding": "shortest distance across 2.83 Å (F–Pb, the film's atom first); contacts within 1.17 times their covalent radii and 0.7 Å of both atoms' shortest: none", "structure": {"cell_A": [[4.203, 0.0, 0.0], [0.0, 12.61, 0.0], [0.0, 0.0, 57.6]], "symbols": "Pb S Pb S Pb S Pb S Pb S Pb S Pb S Pb S Pb S Pb S Pb S Pb S Pb S Pb S Pb S Pb S Pb S Pb S Pb S Pb S Pb S Pb S Pb S Pb S F F Y Y F F F F F F Y Y F F F F F F Y Y F F F F F F Y Y F F F F F F Y Y F F F F F F Y Y F F F F F F Y Y F F F F F F Y Y F F F F F F Y Y F F F F F F Y Y F F F F F F Y Y F F F F F F Y Y F F F F", "substrate_atoms": 48, "positions_from_the_learned_potential_A": [[2.11, 2.1, 7.08], [0.01, 0.01, 7.13], [0.0, 12.61, 9.9], [2.11, 2.1, 9.86], [2.1, 2.1, 13.01], [0.0, 0.0, 13.01], [0.0, 0.0, 15.98], [2.1, 2.1, 15.98], [2.1, 2.1, 18.95], [0.0, 0.0, 18.95], [0.0, 0.0, 21.93], [2.1, 2.1, 21.93], [2.08, 2.11, 25.02], [4.19, 12.61, 24.96], [0.02, 12.6, 27.81], [2.08, 2.09, 27.8], [2.11, 6.31, 7.08], [0.01, 4.21, 7.13], [0.0, 4.2, 9.9], [2.11, 6.3, 9.86], [2.1, 6.3, 13.01], [0.0, 4.2, 13.01], [4.2, 4.2, 15.98], [2.1, 6.3, 15.98], [2.1, 6.3, 18.95], [4.2, 4.2, 18.95], [0.0, 4.2, 21.93], [2.1, 6.3, 21.93], [2.09, 6.31, 25.04], [4.18, 4.21, 25.05], [4.12, 4.2, 27.88], [2.12, 6.32, 27.81], [2.11, 10.51, 7.08], [0.01, 8.41, 7.13], [0.0, 8.4, 9.9], [2.11, 10.51, 9.86], [2.1, 10.51, 13.01], [0.0, 8.41, 13.01], [0.0, 8.41, 15.98], [2.1, 10.51, 15.98], [2.1, 10.51, 18.95], [0.0, 8.41, 18.95], [0.0, 8.41, 21.93], [2.1, 10.51, 21.93], [2.08, 10.51, 25.03], [4.19, 8.42, 25.0], [4.16, 8.41, 27.85], [2.08, 10.51, 27.84], [1.5, 10.33, 50.52], [2.55, 0.88, 50.52], [2.75, 9.0, 49.23], [1.31, 12.15, 49.23], [3.47, 11.22, 49.26], [0.58, 1.76, 49.26], [2.58, 0.84, 47.91], [1.47, 10.29, 47.91], [3.55, 9.23, 47.05], [0.5, 12.38, 47.05], [3.35, 1.05, 45.75], [0.71, 10.51, 45.75], [2.74, 11.46, 45.74], [1.32, 8.31, 45.74], [0.51, 12.39, 44.45], [3.55, 9.23, 44.45], [1.45, 10.3, 43.56], [2.61, 0.84, 43.56], [2.81, 9.03, 42.27], [1.24, 12.18, 42.27], [3.42, 11.23, 42.27], [0.64, 1.77, 42.27], [2.61, 0.84, 40.98], [1.45, 10.3, 40.98], [3.55, 9.23, 40.09], [0.51, 12.39, 40.09], [3.34, 1.05, 38.8], [0.71, 10.51, 38.8], [2.74, 11.46, 38.8], [1.32, 8.31, 38.8], [0.51, 12.39, 37.52], [3.55, 9.23, 37.51], [1.45, 10.3, 36.62], [2.61, 0.84, 36.62], [2.82, 9.03, 35.35], [1.24, 12.18, 35.35], [3.41, 11.23, 35.31], [0.64, 1.77, 35.32], [2.61, 0.83, 34.02], [1.45, 10.31, 34.0], [3.57, 9.24, 33.12], [0.5, 12.39, 33.12], [3.39, 1.09, 31.86], [0.67, 10.52, 31.83], [2.69, 11.46, 31.75], [1.38, 8.3, 31.77], [0.43, 12.37, 30.5], [3.65, 9.15, 30.51], [1.5, 4.03, 50.52], [2.55, 7.18, 50.52], [2.75, 2.69, 49.23], [1.31, 5.84, 49.23], [3.47, 4.92, 49.26], [0.58, 8.07, 49.26], [2.58, 7.14, 47.91], [1.47, 3.99, 47.91], [3.55, 2.92, 47.05], [0.5, 6.08, 47.05], [3.35, 7.36, 45.75], [0.71, 4.2, 45.75], [2.74, 5.15, 45.74], [1.32, 2.0, 45.74], [0.51, 6.08, 44.45], [3.55, 2.93, 44.45], [1.45, 3.99, 43.56], [2.61, 7.14, 43.56], [2.81, 2.72, 42.27], [1.24, 5.87, 42.27], [3.42, 4.92, 42.27], [0.64, 8.07, 42.27], [2.61, 7.15, 40.98], [1.45, 3.99, 40.98], [3.55, 2.93, 40.09], [0.51, 6.08, 40.09], [3.34, 7.35, 38.8], [0.71, 4.2, 38.8], [2.74, 5.15, 38.8], [1.32, 2.0, 38.8], [0.51, 6.08, 37.52], [3.55, 2.93, 37.51], [1.45, 3.99, 36.62], [2.61, 7.14, 36.62], [2.82, 2.72, 35.37], [1.24, 5.88, 35.37], [3.41, 4.93, 35.31], [0.65, 8.09, 35.32], [2.61, 7.16, 34.03], [1.44, 3.99, 34.05], [3.55, 2.93, 33.16], [0.5, 6.11, 33.17], [3.4, 7.36, 31.87], [0.66, 4.23, 31.92], [2.68, 5.15, 31.85], [1.37, 2.01, 31.81], [0.42, 6.01, 30.56], [3.64, 2.93, 30.56]], "relaxed_positions_A": [[2.11, 2.1, 7.08], [0.01, 0.01, 7.13], [0.0, 12.61, 9.9], [2.11, 2.1, 9.86], [2.1, 2.1, 13.01], [0.0, 0.0, 13.01], [0.0, 0.0, 15.98], [2.1, 2.1, 15.98], [2.1, 2.1, 18.95], [0.0, 0.0, 18.95], [0.0, 0.0, 21.93], [2.1, 2.1, 21.93], [2.08, 2.11, 24.99], [4.19, 12.61, 24.97], [0.01, 12.59, 27.76], [2.07, 2.08, 27.82], [2.11, 6.31, 7.08], [0.01, 4.21, 7.13], [0.0, 4.2, 9.9], [2.11, 6.3, 9.86], [2.1, 6.3, 13.01], [0.0, 4.2, 13.01], [4.2, 4.2, 15.98], [2.1, 6.3, 15.98], [2.1, 6.3, 18.95], [4.2, 4.2, 18.95], [0.0, 4.2, 21.93], [2.1, 6.3, 21.93], [2.09, 6.31, 25.0], [4.18, 4.21, 25.04], [4.13, 4.2, 27.82], [2.12, 6.32, 27.81], [2.11, 10.51, 7.08], [0.01, 8.41, 7.13], [0.0, 8.4, 9.9], [2.11, 10.51, 9.86], [2.1, 10.51, 13.01], [0.0, 8.41, 13.01], [0.0, 8.41, 15.98], [2.1, 10.51, 15.98], [2.1, 10.51, 18.95], [0.0, 8.41, 18.95], [0.0, 8.41, 21.93], [2.1, 10.51, 21.93], [2.08, 10.51, 25.0], [4.19, 8.41, 25.0], [4.18, 8.41, 27.79], [2.07, 10.51, 27.86], [1.51, 10.34, 50.5], [2.56, 0.88, 50.5], [2.75, 9.0, 49.22], [1.31, 12.15, 49.21], [3.48, 11.22, 49.24], [0.59, 1.77, 49.24], [2.59, 0.84, 47.89], [1.48, 10.29, 47.89], [3.56, 9.23, 47.03], [0.51, 12.38, 47.03], [3.35, 1.05, 45.73], [0.72, 10.51, 45.73], [2.75, 11.46, 45.72], [1.32, 8.31, 45.72], [0.51, 12.39, 44.44], [3.56, 9.24, 44.43], [1.45, 10.3, 43.54], [2.62, 0.84, 43.54], [2.82, 9.03, 42.25], [1.25, 12.18, 42.25], [3.42, 11.23, 42.25], [0.65, 1.77, 42.25], [2.61, 0.84, 40.96], [1.46, 10.3, 40.96], [3.56, 9.24, 40.07], [0.51, 12.39, 40.07], [3.35, 1.05, 38.78], [0.72, 10.51, 38.78], [2.75, 11.46, 38.78], [1.32, 8.31, 38.78], [0.51, 12.39, 37.5], [3.56, 9.24, 37.5], [1.45, 10.3, 36.6], [2.62, 0.84, 36.6], [2.82, 9.02, 35.31], [1.25, 12.17, 35.31], [3.43, 11.23, 35.32], [0.64, 1.76, 35.32], [2.62, 0.84, 34.02], [1.47, 10.3, 34.0], [3.59, 9.24, 33.13], [0.49, 12.38, 33.13], [3.4, 1.09, 31.84], [0.67, 10.53, 31.8], [2.7, 11.47, 31.77], [1.38, 8.31, 31.79], [0.46, 12.39, 30.55], [3.63, 9.17, 30.54], [1.51, 4.03, 50.5], [2.56, 7.18, 50.5], [2.75, 2.69, 49.22], [1.31, 5.85, 49.21], [3.48, 4.92, 49.24], [0.59, 8.07, 49.24], [2.59, 7.14, 47.89], [1.48, 3.99, 47.89], [3.56, 2.92, 47.03], [0.51, 6.08, 47.03], [3.35, 7.36, 45.73], [0.72, 4.21, 45.73], [2.75, 5.15, 45.72], [1.32, 2.0, 45.72], [0.51, 6.08, 44.44], [3.56, 2.93, 44.43], [1.45, 3.99, 43.54], [2.62, 7.15, 43.54], [2.82, 2.72, 42.25], [1.25, 5.87, 42.25], [3.42, 4.92, 42.25], [0.65, 8.07, 42.25], [2.61, 7.15, 40.96], [1.46, 3.99, 40.96], [3.56, 2.93, 40.07], [0.51, 6.08, 40.07], [3.35, 7.36, 38.78], [0.72, 4.2, 38.78], [2.75, 5.16, 38.78], [1.32, 2.0, 38.78], [0.51, 6.08, 37.5], [3.56, 2.93, 37.5], [1.45, 3.99, 36.6], [2.62, 7.15, 36.6], [2.81, 2.71, 35.33], [1.26, 5.87, 35.33], [3.43, 4.92, 35.32], [0.65, 8.08, 35.32], [2.61, 7.16, 34.02], [1.45, 4.0, 34.04], [3.57, 2.93, 33.17], [0.49, 6.1, 33.17], [3.4, 7.37, 31.84], [0.67, 4.23, 31.88], [2.69, 5.16, 31.86], [1.38, 2.01, 31.84], [0.44, 6.02, 30.59], [3.63, 2.93, 30.59]], "largest_force_eV_per_A": 0.069}, "notes_on_the_results": {"warnings": ["Spin–orbit coupling may close or invert PbS's gap, so its edges may be out by a few tenths of an eV.", "The comparison with measurements had no search of the whole zone, and took every spin–orbit shift from r²SCAN, so it doesn't test how the edges of PbS are found here."]}, "run_times": ["structure search with the learned potential PET-MAD and D3 (144 atoms): 211 s on 16 vCPUs (Intel Xeon).", "r²SCAN+rVV10 potentials and edges of a bulk crystal in our DFT code, 2 runs (2 to 16 atoms): 5 s each on 16 vCPUs (AMD EPYC).", "HSE06 band edges of a bulk crystal in our DFT code, 2 runs (2 to 16 atoms): 8 to 9 s each on 16 vCPUs (AMD EPYC, Intel Xeon).", "r²SCAN+rVV10 relaxation of a slab in our DFT code, 3 runs (48 to 144 atoms): 28 to 411 s each on 16 vCPUs (AMD EPYC).", "r²SCAN+rVV10 single point of a slab in our DFT code, 3 runs (48 to 144 atoms): 26 to 211 s each on 16 vCPUs (AMD EPYC, Intel Xeon).", "HSE06 band edges of PbS, at listed points and over the zone, in our DFT code (2 atoms): 9 s on 16 vCPUs (AMD EPYC).", "HSE06 band edges of PbS over the zone, without and with spin–orbit coupling, each started from r²SCAN, in our DFT code (2 atoms): 54 s on 16 vCPUs (Intel Xeon).", "HSE06 band edges of YF₃, at listed points and over the zone, in our DFT code (16 atoms): 12 s on 16 vCPUs (AMD EPYC)."]}